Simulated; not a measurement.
{"material": "Ccce AuSn₄(010) on I4/mmm Ba₂ZrO₄(001)", "family": "metals on semiconductors and insulators", "design": {"substrate": "Ba2ZrO4", "film": "AuSn4", "fit": 1}, "method": "One abrupt interface between two stoichiometric slabs in vacuum, at 0 K, with the film strained to the substrate. Indices are on the axes of each space group's standard setting. Each crystal was relaxed beforehand in r²SCAN+rVV10 in VASP. The learned potential PET-MAD ranked its faces and endings, and with D3 chose the arrangement, and but for magnetic metals and some other magnets set the film's thinning and inner displacements and each slab's far face, which DFT holds as they are. r²SCAN+rVV10 in our DFT code (PAW, 480 eV, dipole correction) relaxed up to 6 Å on each side of the interface, and the same atoms of each slab alone, for up to three pairs of endings. The values are those of the pair with the highest work of separation less the cost of its two cuts, which is the potential's less what the bare slabs gain in DFT. Band edges are those of the unstrained bulk crystals in HSE06, plus any spin–orbit shift from r²SCAN in VASP, lined up by the atoms' potentials in each slab's middle, and followed to the interface along any field there.", "check_against_measurements": {"summary": "The barriers were compared with published measurements on 249 pairs, whatever face was measured and with a pair's two barriers related by its measured gap, and were 0.45 eV off for electrons and 0.53 for holes (root mean square), with the largest misses on wide gaps. Their differences between two substrates under one metal beat predicting none, though for electrons only narrowly without the gaps of over 5 eV, but those between two metals on one substrate didn't: they were 0.44 eV off against 0.38, though 70% of those measured at 0.2 eV or more had the right sign. The works were compared with those of 62 pairs, mostly from liquid drops on ceramics or glass and then raised by 28% (the median by which the solid metals' calculated surface energies exceed their liquids' measured surface tensions), and were 0.76 J/m² too high on average, most of all on nitrides, SiC and diamond, and their differences were worse than predicting none (1.04 against 0.54 J/m²). The dipole is unchecked. Where two metals' barriers were calculated to differ by 0.65 eV or more, the measured difference was typically a third of that, so a ranking of metals is the calculation's, and may not hold in real contacts. The 25 electron barriers that were calculated at 0.6 eV or less, with 1.5 eV or more for holes, were 0.5 eV too low on average. About a fifth of the library was added after this comparison: most of its magnets, ordered alloys and semimetals, every crystal of over 24 atoms, and those with Pr, Nd or a noble gas. Eleven electron barriers with those metals, seven of them Cr's, were then 0.77 eV off, or 0.43 without Cr on BN, which was 2.2 eV too low. Three more were stopped unfinished.", "properties": {"electron barrier": {"bar": "missed, with an error in a change of substrate of 0.63 eV, against a bar of 0.40 and 1.31 for predicting no change", "least_change_taken_as_resolved": "0.65 eV"}, "hole barrier": {"bar": "missed, with an error in a change of substrate of 0.80 eV, against a bar of 0.40 and 1.71 for predicting no change", "least_change_taken_as_resolved": "0.8 eV"}}, "failed": {"a barrier's change between two metals on one substrate": "an error of 0.44 eV, against a bar of 0.40 and 0.38 for predicting no change", "work of separation": "an error in a change of 1.04 J/m², against a bar of 0.45 and 0.54 for predicting no change"}}, "known_limit": "Against measurements of liquid metals on crystals with a gap, this method's works of separation did worse than predicting no change. They are those of ideal, clean faces, and can be many times the measured ones, above all on diamond, SiC and nitrides. Our DFT code often warns that a k-mesh, which is shifted off Γ, lacks the crystal's symmetry. For 107 bulk crystals with that warning, the HSE06 gaps were within 0.1 eV of VASP's. Its effect on the slabs is untested.", "warnings": ["Nothing tests how far the two crystals would react in time, or whether this interface could be grown. Other faces, endings or oxygen contents can give very different values."], "caution": "Some of these results are doubtful; see the notes after them.", "substrate": {"formula": "Ba2ZrO4", "space_group": "I4/mmm", "lattice_lengths_A": [4.182, 4.182, 13.431], "face": "(001)", "cells_in_the_ending": 1, "outer_planes_before_relaxing": "BaO, ZrO₂ at 2.1 Å", "on_the_relaxed_bare_face": "each element's outermost atom lies at a depth of 0.0 Å for O, 0.1 Å for Ba and 2.1 Å for Zr", "hse06_gap_eV": 4.61, "r2scan_rvv10_gap_without_spin_orbit_coupling_eV": 3.61, "spin_orbit_coupling_included": true, "bare_ionisation_energy_eV": 4.77, "bare_electron_affinity_eV": 0.16}, "film": {"formula": "AuSn4", "space_group": "Ccce", "lattice_lengths_A": [6.533, 11.803, 6.516], "face": "(010)", "cells_in_the_ending": 1, "outer_planes_before_relaxing": "Au, Sn₄ at 1.5 Å (the cut goes through a plane of Au₂, and leaves it partly filled, with Au)", "on_the_relaxed_bare_face": "each element's outermost atom lies at a depth of 0.0 Å for Au and 0.3 Å for Sn", "note": "The lattice lengths are the unstrained crystal's, and the bare levels the strained film's.", "bare_work_function_eV": 4.42}, "fit": "2 cells of AuSn₄(010) on 5 of Ba₂ZrO₄(001), with [10-1] along [2-10], in 87.4 Å² and 145 atoms; the film is strained by +1.5% and +1.2% in the plane and −1.4% along its normal", "values": {"electron_barrier_eV": 1.75, "hole_barrier_eV": 2.86, "work_of_separation_J_per_m2": 0.7, "shortest_distance_across_A": 2.14, "interface_dipole_eV": 2.51}, "standard_errors": {}, "definitions": {"electron_barrier_eV": "The substrate's conduction edge less the Fermi level.", "hole_barrier_eV": "The Fermi level less the substrate's valence edge.", "work_of_separation_J_per_m2": "The energy to part the interface into two relaxed slabs, with the film still strained.", "shortest_distance_across_A": "The shortest distance between an atom of the substrate and one of the film.", "interface_dipole_eV": "How far joining raises the film's levels against the substrate's, from where a common vacuum level puts them."}, "search": ["the learned potential PET-MAD, with D3's dispersion, relaxed 32 placings, and has a work of separation of 0.72 J/m² for this one", "Ba₂ZrO₄ ends, before relaxing and in one cell of its face, in BaO, ZrO₂ at 2.1 Å", "AuSn₄ ends, before relaxing and in one cell of its face, in Au, Sn₄ at 1.5 Å (the cut goes through a plane of Au₂, and leaves it partly filled, with Au)"], "other_endings": [], "bonding": "shortest distance across 2.14 Å (Sn–O, the film's atom first); contacts within 1.17 times their covalent radii and 0.7 Å of both atoms' shortest: Sn–O 2.3 per nm² at 2.14 Å, Au–Ba 2.3 per nm² at 3.34 Å, Sn–Ba 9.2 per nm² at 3.67–4.07 Å", "structure": {"cell_A": [[4.182, 8.363, 0.0], [-8.363, 4.182, 0.0], [0.0, 0.0, 43.2]], "symbols": "O Ba Zr O O Ba O O Ba Zr O O Ba O O Ba Zr O O Ba O O Ba Zr O O Ba O O Ba Zr O O Ba O O Ba Zr O O Ba O O Ba Zr O O Ba O O Ba Zr O O Ba O O Ba Zr O O Ba O O Ba Zr O O Ba O O Ba Zr O O Ba O O Ba Zr O O Ba O O Ba Zr O O Ba O O Ba Zr O O Ba O O Ba Zr O O Ba O Au Sn Sn Sn Sn Sn Sn Sn Sn Au Au Sn Sn Sn Sn Sn Sn Sn Sn Au Au Sn Sn Sn Sn Sn Sn Sn Sn Au Au Sn Sn Sn Sn Sn Sn Sn Sn Au", "substrate_atoms": 105, "positions_from_the_learned_potential_A": [[-4.19, 4.19, 6.65], [-2.09, 6.28, 6.77], [-4.18, 4.18, 8.71], [-2.1, 4.18, 8.72], [-4.19, 6.27, 8.72], [-2.09, 6.27, 10.72], [-4.19, 4.19, 10.86], [-2.09, 6.27, 13.33], [-4.18, 4.18, 13.46], [-2.09, 6.27, 15.44], [-4.18, 6.27, 15.44], [-2.09, 4.18, 15.44], [-4.18, 4.18, 17.43], [-2.09, 6.27, 17.56], [-4.29, 4.23, 19.99], [-2.08, 6.28, 20.17], [-4.17, 4.19, 22.14], [-2.08, 4.18, 21.93], [-4.19, 6.3, 22.21], [-2.06, 6.17, 24.21], [-3.96, 4.1, 24.15], [-4.19, 8.37, 6.65], [-2.09, 10.46, 6.77], [-4.18, 8.37, 8.71], [-2.1, 8.36, 8.72], [-4.19, 10.46, 8.72], [-2.09, 10.45, 10.72], [-4.19, 8.37, 10.86], [-2.09, 10.45, 13.33], [-4.18, 8.36, 13.46], [-2.09, 10.45, 15.44], [-4.18, 10.45, 15.44], [-2.09, 8.36, 15.44], [-4.18, 8.36, 17.43], [-2.09, 10.45, 17.56], [-4.19, 8.42, 20.13], [-2.06, 10.47, 20.17], [-4.18, 8.38, 22.19], [-2.11, 8.36, 22.23], [-4.17, 10.45, 22.37], [-1.92, 10.41, 24.18], [-4.27, 8.3, 24.44], [4.17, 8.37, 6.65], [-6.27, 6.28, 6.77], [-0.0, 0.0, 8.71], [-6.28, 4.18, 8.72], [-0.01, 2.09, 8.72], [-6.28, 6.27, 10.72], [-0.01, 0.01, 10.86], [-6.27, 6.27, 13.33], [0.0, 0.0, 13.46], [-6.27, 6.27, 15.44], [0.0, 2.09, 15.44], [-6.27, 4.18, 15.44], [0.0, 0.0, 17.43], [-6.27, 6.27, 17.56], [-4.14, 12.46, 20.12], [-6.27, 6.27, 20.17], [-4.17, 12.52, 22.18], [-6.27, 4.17, 22.27], [0.02, 2.06, 22.18], [-6.3, 6.3, 24.17], [-8.29, 4.26, 24.44], [-0.01, 4.19, 6.65], [2.09, 6.28, 6.77], [-0.0, 4.18, 8.71], [2.09, 4.18, 8.72], [-0.01, 6.27, 8.72], [2.09, 6.27, 10.72], [-0.01, 4.19, 10.86], [2.09, 6.27, 13.33], [0.0, 4.18, 13.46], [2.09, 6.27, 15.44], [-0.0, 6.27, 15.44], [2.09, 4.18, 15.44], [0.0, 4.18, 17.43], [2.09, 6.27, 17.56], [0.13, 4.13, 19.99], [2.07, 6.26, 20.17], [-0.01, 4.16, 22.13], [-6.26, 8.36, 22.24], [0.01, 6.27, 22.08], [1.93, 6.31, 24.17], [-0.16, 4.23, 24.15], [-0.01, 8.37, 6.65], [-2.09, 2.09, 6.77], [-0.0, 8.37, 8.71], [2.09, 8.36, 8.72], [-0.01, 10.46, 8.72], [-2.09, 2.09, 10.72], [-0.01, 8.37, 10.86], [-2.09, 2.09, 13.33], [0.0, 8.36, 13.46], [-2.09, 2.09, 15.44], [0.0, 10.45, 15.44], [2.09, 8.36, 15.44], [0.0, 8.36, 17.43], [-2.09, 2.09, 17.56], [-0.01, 8.35, 20.0], [-2.1, 2.07, 20.17], [0.0, 8.36, 22.16], [2.12, 8.34, 22.18], [-0.0, 10.45, 22.07], [-2.13, 2.14, 24.21], [0.04, 8.38, 24.18], [-3.15, 7.33, 36.55], [-5.5, 8.51, 36.18], [-0.79, 6.15, 36.2], [0.12, 3.42, 36.23], [1.95, 7.06, 36.25], [-4.51, 8.02, 33.38], [-1.77, 6.65, 33.39], [0.36, 3.89, 33.35], [1.73, 6.62, 33.36], [-0.01, 8.38, 31.87], [-2.1, 4.2, 31.86], [-0.33, 2.38, 30.33], [2.51, 8.08, 30.4], [-5.9, 8.7, 30.15], [-0.25, 5.88, 30.48], [-0.16, 2.83, 27.47], [1.92, 7.7, 27.61], [-4.51, 8.31, 26.55], [-1.09, 6.19, 27.73], [1.39, 5.03, 27.28], [-1.06, 1.06, 36.55], [-3.41, 2.24, 36.18], [-7.06, 4.06, 36.2], [-1.97, 9.69, 36.23], [-4.33, 4.97, 36.25], [-2.42, 1.75, 33.38], [-8.04, 4.56, 33.39], [-1.73, 10.16, 33.35], [-4.55, 4.53, 33.36], [-6.28, 6.29, 31.87], [-4.19, 10.47, 31.86], [-2.52, 8.69, 30.4], [-3.86, 6.03, 30.34], [-3.94, 2.52, 30.48], [-6.66, 3.88, 30.16], [-1.93, 9.05, 27.62], [-4.02, 5.55, 27.48], [-3.09, 2.2, 27.73], [-8.04, 4.24, 26.55], [-5.58, 3.35, 27.27]], "relaxed_positions_A": [[-4.19, 4.19, 6.65], [-2.09, 6.28, 6.77], [-4.18, 4.18, 8.71], [-2.1, 4.18, 8.72], [-4.19, 6.27, 8.72], [-2.09, 6.27, 10.72], [-4.19, 4.19, 10.86], [-2.09, 6.27, 13.33], [-4.18, 4.18, 13.46], [-2.09, 6.27, 15.44], [-4.18, 6.27, 15.44], [-2.09, 4.18, 15.44], [-4.18, 4.18, 17.43], [-2.09, 6.27, 17.56], [-4.28, 4.23, 19.99], [-2.09, 6.29, 20.18], [-4.17, 4.2, 22.14], [-2.09, 4.18, 21.96], [-4.19, 6.3, 22.21], [-2.05, 6.18, 24.22], [-3.99, 4.12, 24.15], [-4.19, 8.37, 6.65], [-2.09, 10.46, 6.77], [-4.18, 8.37, 8.71], [-2.1, 8.36, 8.72], [-4.19, 10.46, 8.72], [-2.09, 10.45, 10.72], [-4.19, 8.37, 10.86], [-2.09, 10.45, 13.33], [-4.18, 8.36, 13.46], [-2.09, 10.45, 15.44], [-4.18, 10.45, 15.44], [-2.09, 8.36, 15.44], [-4.18, 8.36, 17.43], [-2.09, 10.45, 17.56], [-4.2, 8.42, 20.12], [-2.07, 10.47, 20.18], [-4.19, 8.38, 22.18], [-2.11, 8.37, 22.21], [-4.18, 10.45, 22.34], [-1.94, 10.41, 24.17], [-4.28, 8.32, 24.44], [4.17, 8.37, 6.65], [-6.27, 6.28, 6.77], [-0.0, 0.0, 8.71], [-6.28, 4.18, 8.72], [-0.01, 2.09, 8.72], [-6.28, 6.27, 10.72], [-0.01, 0.01, 10.86], [-6.27, 6.27, 13.33], [0.0, 0.0, 13.46], [-6.27, 6.27, 15.44], [0.0, 2.09, 15.44], [-6.27, 4.18, 15.44], [0.0, 0.0, 17.43], [-6.27, 6.27, 17.56], [-4.15, 12.48, 20.11], [-6.27, 6.27, 20.18], [-4.17, 12.53, 22.18], [-6.27, 4.18, 22.25], [0.01, 2.06, 22.19], [-6.29, 6.29, 24.17], [-8.27, 4.24, 24.44], [-0.01, 4.19, 6.65], [2.09, 6.28, 6.77], [-0.0, 4.18, 8.71], [2.09, 4.18, 8.72], [-0.01, 6.27, 8.72], [2.09, 6.27, 10.72], [-0.01, 4.19, 10.86], [2.09, 6.27, 13.33], [0.0, 4.18, 13.46], [2.09, 6.27, 15.44], [0.0, 6.27, 15.44], [2.09, 4.18, 15.44], [0.0, 4.18, 17.43], [2.09, 6.27, 17.56], [0.1, 4.14, 19.99], [2.07, 6.26, 20.18], [-0.01, 4.17, 22.14], [-6.27, 8.36, 22.23], [0.01, 6.27, 22.09], [1.94, 6.32, 24.16], [-0.16, 4.22, 24.15], [-0.01, 8.37, 6.65], [-2.09, 2.09, 6.77], [-0.0, 8.37, 8.71], [2.09, 8.36, 8.72], [-0.01, 10.46, 8.72], [-2.09, 2.09, 10.72], [-0.01, 8.37, 10.86], [-2.09, 2.09, 13.33], [0.0, 8.36, 13.46], [-2.09, 2.09, 15.44], [0.0, 10.45, 15.44], [2.09, 8.36, 15.44], [0.0, 8.36, 17.43], [-2.09, 2.09, 17.56], [-0.0, 8.36, 20.0], [-2.1, 2.07, 20.18], [0.0, 8.36, 22.16], [2.12, 8.36, 22.19], [-0.01, 10.46, 22.08], [-2.14, 2.16, 24.22], [0.02, 8.38, 24.17], [-3.15, 7.33, 36.64], [-5.5, 8.5, 36.27], [-0.79, 6.15, 36.29], [0.13, 3.41, 36.32], [1.95, 7.05, 36.34], [-4.5, 8.02, 33.47], [-1.76, 6.64, 33.48], [0.37, 3.89, 33.44], [1.73, 6.61, 33.45], [-0.0, 8.38, 31.96], [-2.1, 4.19, 31.96], [-0.3, 2.38, 30.43], [2.52, 8.07, 30.5], [-5.9, 8.7, 30.33], [-0.27, 5.88, 30.55], [-0.11, 2.82, 27.51], [2.03, 7.68, 27.66], [-4.6, 8.32, 26.56], [-1.19, 6.24, 27.8], [1.26, 5.12, 27.21], [-1.05, 1.05, 36.64], [-3.41, 2.23, 36.27], [-7.06, 4.05, 36.29], [-1.96, 9.69, 36.32], [-4.32, 4.96, 36.34], [-2.41, 1.75, 33.47], [-8.04, 4.55, 33.48], [-1.72, 10.16, 33.44], [-4.54, 4.52, 33.45], [-6.27, 6.29, 31.96], [-4.19, 10.47, 31.96], [-2.53, 8.68, 30.5], [-3.89, 6.01, 30.43], [-3.92, 2.51, 30.54], [-6.66, 3.87, 30.33], [-2.04, 9.07, 27.66], [-4.08, 5.56, 27.52], [-3.0, 2.14, 27.79], [-7.96, 4.24, 26.55], [-5.45, 3.27, 27.21]], "largest_force_eV_per_A": 0.011}, "notes_on_the_results": {"warnings": ["The joined cell has rearranged, moving an atom of Sn in AuSn₄ by 1.4 Å, and another search could end elsewhere."]}, "run_times": ["structure search with the learned potential PET-MAD and D3 (145 atoms): 187 s on 16 vCPUs (Intel Xeon).", "r²SCAN+rVV10 potentials and edges of a bulk crystal in our DFT code (7 atoms): 8 s on 16 vCPUs (AMD EPYC).", "HSE06 band edges of a bulk crystal in our DFT code (7 atoms): 9 s on 16 vCPUs (AMD EPYC).", "r²SCAN+rVV10 relaxation of a slab in our DFT code, 3 runs (40 to 145 atoms): 37 to 926 s each on 16 vCPUs (Intel Xeon).", "r²SCAN+rVV10 single point of a slab in our DFT code, 3 runs (40 to 145 atoms): 94 to 629 s each on 16 vCPUs (Intel Xeon)."]}